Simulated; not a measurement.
{"formula": "CaMoN2", "space_group": "P6_3/mmc", "property": "Bader charges", "method": {"name": "r²SCAN, with Bader's analysis of the density", "program": "our DFT code", "known_error": "In our tests on over 100 crystals, our DFT code's and VASP's mean charges of an element differed by 0.01 e in the median, and by about 0.3 e at most, in perchlorates, where our DFT code's match a calculation with all the electrons."}, "notes": ["A Bader charge is not an oxidation state: in a salt it's usually smaller, and in an alloy it also counts how the atoms share the space.", "Our own script averages the atoms' charges, and gives any maximum of the density on a bond between two like atoms of a non-metal or metalloid to those atoms."], "caution": "The crystal's structure or ground state is in some doubt; see the notes after the results.", "structure": {"cell": {"a": 3.02, "c": 11.372}, "sites": [["Ca", "2a", 0, 0, 0], ["Mo", "2c", "1/3", "2/3", 0.25], ["N", "4f", "1/3", "2/3", 0.6401]], "relaxed_in": "r²SCAN", "starting_structure": "a guess, made by putting other elements into another crystal's structure, and relaxing or resizing it with learned potentials"}, "values": {"mean_charges_e": {"Ca": 1.39, "Mo": 1.7, "N": -1.54}, "mean_basin_volumes_Å3": {"Ca": 10.6, "Mo": 11.4, "N": 11.5}}, "ground_state": {"method": "r²SCAN", "program": "our DFT code", "energy_above_hull_meV_per_atom": 0, "magnetic_order": "none"}, "notes_on_the_results": {"notes": ["The remaining notes are on the crystal's structure and ground state.", "In r²SCAN, a gap as narrow as this crystal's is often half the real one, or less."]}, "run_times": {"this_property": ["Our DFT code, r²SCAN single point with Bader charges (8 atoms, 576 k-points): 9 s on 4 vCPUs (AMD EPYC)."]}}